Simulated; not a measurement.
{"material": "P-62m CaAgP(0001) on Fm-3m Na₂O(111)", "family": "junctions of semiconductors and insulators", "design": {"substrate": "Na2O", "film": "CaAgP", "fit": 1}, "method": "One abrupt interface between two stoichiometric slabs in vacuum, at 0 K, with the film strained to the substrate. Indices are on the axes of each space group's standard setting. Each crystal was relaxed beforehand in r²SCAN+rVV10 in VASP. The learned potential PET-MAD ranked its faces and endings, and with D3 chose the arrangement, and but for magnetic metals and some other magnets set the film's thinning and inner displacements and each slab's far face, which DFT holds as they are. r²SCAN+rVV10 in our DFT code (PAW, 480 eV, dipole correction) relaxed up to 6 Å on each side of the interface, and the same atoms of each slab alone, for up to three pairs of endings. The values are those of the pair with the highest work of separation less the cost of its two cuts, which is the potential's less what the bare slabs gain in DFT. Band edges are those of the unstrained bulk crystals in HSE06, plus any spin–orbit shift from r²SCAN in VASP, lined up by the atoms' potentials in each slab's middle, and followed to the interface along any field there.", "check_against_measurements": {"summary": "The valence offsets were compared with published measurements on 103 pairs, whatever face was measured, and the conduction offsets on 40, many of them derived from measured gaps. They were 0.91 and 0.93 eV off (root mean square). Half of the valence offsets were within 0.38 eV, but 19 missed by over 1 eV, and the worst by 3.9 eV. Sorted afterwards, those with a face that is said to be made neutral by a partly filled plane, or with a warning of a field, did no better than predicting no change, and those with a gap of over 6 eV were about 1.2 eV off. The work and the dipole are unchecked. About a fifth of the library was added after this comparison: most of its magnets, ordered alloys and semimetals, every crystal of over 24 atoms, and those with Pr, Nd or a noble gas.", "properties": {"valence offset": {"bar": "missed, with a mean error in a change of 0.92 eV, against a bar of 0.35 and 1.76 for predicting no change", "least_change_taken_as_resolved": "0.95 eV"}, "conduction offset": {"bar": "missed, with a mean error in a change of 0.70 eV, against a bar of 0.35 and 1.42 for predicting no change", "least_change_taken_as_resolved": "0.95 eV"}}}, "known_limit": "Our DFT code often warns that a k-mesh, which is shifted off Γ, lacks the crystal's symmetry. For 107 bulk crystals with that warning, the HSE06 gaps were within 0.1 eV of VASP's. Its effect on the slabs is untested.", "warnings": ["Nothing tests how far the two crystals would react in time, or whether this interface could be grown. Other faces, endings or oxygen contents can give very different values."], "caution": "Some of these results are doubtful; see the notes after them.", "substrate": {"formula": "Na2O", "space_group": "Fm-3m", "lattice_lengths_A": [5.461, 5.461, 5.461], "face": "(111)", "cells_in_the_ending": 1, "outer_planes_before_relaxing": "Na, O at 0.8 Å, Na at 1.6 Å", "on_the_relaxed_bare_face": "each element's outermost atom lies at a depth of 0.0 Å for Na and 0.8 Å for O", "hse06_gap_eV": 3.59, "r2scan_rvv10_gap_without_spin_orbit_coupling_eV": 2.64, "spin_orbit_coupling_included": false, "bare_ionisation_energy_eV": 3.93, "bare_electron_affinity_eV": 0.34}, "film": {"formula": "CaAgP", "space_group": "P-62m", "lattice_lengths_A": [7.004, 7.004, 4.173], "face": "(0001)", "cells_in_the_ending": 2, "outer_planes_before_relaxing": "Ca₃P, Ag₆P₄ at 2.1 Å", "on_the_relaxed_bare_face": "each element's outermost atom lies at a depth of 0.0 Å for P, 0.4 Å for Ca and 2.3 Å for Ag", "note": "The lattice lengths are the unstrained crystal's, and the bare levels the strained film's.", "hse06_gap_eV": 0.14, "r2scan_rvv10_gap_without_spin_orbit_coupling_eV": 0.08, "spin_orbit_coupling_included": true, "bare_ionisation_energy_eV": 2.13, "bare_electron_affinity_eV": 1.98}, "fit": "2 cells of CaAgP(0001) on 6 of Na₂O(111), with [11-20] along [1-21], in 77.5 Å² and 216 atoms; the film is strained by −4.5% and −4.5% in the plane and +3.5% along its normal", "values": {"valence_offset_eV": 2.7, "conduction_offset_eV": -0.75, "work_of_separation_J_per_m2": 1.03, "shortest_distance_across_A": 2.13, "interface_dipole_eV": 0.89, "alignment": "straddling (type I), with the lower conduction edge in CaAgP and the higher valence edge in CaAgP"}, "standard_errors": {}, "definitions": {"valence_offset_eV": "The film's valence edge less the substrate's.", "conduction_offset_eV": "The film's conduction edge less the substrate's.", "work_of_separation_J_per_m2": "The energy to part the interface into two relaxed slabs, with the film still strained.", "shortest_distance_across_A": "The shortest distance between an atom of the substrate and one of the film.", "interface_dipole_eV": "How far joining raises the film's levels against the substrate's, from where a common vacuum level puts them."}, "search": ["the learned potential PET-MAD, with D3's dispersion, relaxed 32 placings, and has a work of separation of 1.33 J/m² for this one", "Na₂O ends, before relaxing and in one cell of its face, in Na, O at 0.8 Å, Na at 1.6 Å", "CaAgP(0001) is made neutral by a partly filled outer plane, and ends, before relaxing and in 2 cells of its face, in Ca₃P, Ag₆P₄ at 2.1 Å"], "other_endings": [], "bonding": "shortest distance across 2.13 Å (Ca–O, the film's atom first); contacts within 1.17 times their covalent radii and 0.7 Å of both atoms' shortest: Ca–O 3.9 per nm² at 2.13–2.20 Å, P–Na 9.0 per nm² at 2.62–2.92 Å, Ag–Na 12.9 per nm² at 3.01–3.52 Å", "structure": {"cell_A": [[0.0, 6.688, 0.0], [-11.585, 0.0, 0.0], [0.0, 0.0, 60.48]], "symbols": "Na O Na Na O Na Na O Na Na O Na Na O Na Na O Na Na O Na Na O Na Na O Na Na O Na Na O Na Na O Na Na O Na Na O Na Na O Na Na O Na Na O Na Na O Na Na O Na Na O Na Na O Na Na O Na Na O Na Na O Na Na O Na Na O Na Na O Na Na O Na Na O Na Na O Na Na O Na Na O Na Na O Na Na O Na Na O Na Na O Na Ca Ca P Ca Ag Ag Ag P P Ag Ag Ag P P Ca Ca Ca P Ca Ca Ca P Ag Ag Ag P P Ag Ag Ag P P Ca Ca Ca P Ca Ca Ca P Ag Ag Ag P P Ag Ag Ag P P Ca Ca Ca P Ca Ca Ca P Ag Ag Ag P P Ag Ag Ag P P Ca Ca Ca P Ca Ca Ca P Ag Ag Ag P P Ag Ag Ag P P Ca Ca Ca P Ca Ca Ca P Ag Ag Ag P P Ag Ag Ag P P Ca Ca Ca P", "substrate_atoms": 108, "positions_from_the_learned_potential_A": [[-7.72, 6.68, 7.91], [-5.79, 1.11, 8.74], [-7.72, 2.23, 9.54], [-5.79, 1.11, 11.12], [-7.72, 2.23, 11.9], [-7.72, -0.0, 12.69], [-7.72, 2.23, 14.26], [-7.72, -0.0, 15.05], [-5.79, 1.11, 15.84], [-7.72, -0.0, 17.42], [-5.79, 1.11, 18.2], [-7.72, 2.23, 18.99], [-5.79, 1.15, 20.54], [-7.72, 2.18, 21.38], [-7.68, 0.02, 22.11], [-7.61, 2.15, 24.08], [-8.47, 0.1, 24.9], [-7.27, 0.54, 26.68], [-9.65, 3.34, 7.91], [-7.72, 4.46, 8.74], [-9.65, 5.57, 9.54], [-7.72, 4.46, 11.12], [-9.65, 5.57, 11.9], [-9.65, 3.34, 12.69], [-9.65, 5.57, 14.26], [-9.65, 3.34, 15.05], [-7.72, 4.46, 15.84], [-9.65, 3.34, 17.42], [-7.72, 4.46, 18.2], [-9.65, 5.57, 18.99], [-7.68, 4.47, 20.52], [-9.62, 5.56, 21.3], [-9.52, 3.32, 22.05], [-9.5, 5.44, 23.53], [-9.52, 3.42, 24.5], [-7.7, 4.57, 25.42], [-3.86, 6.68, 7.91], [-1.93, 1.11, 8.74], [-3.86, 2.23, 9.54], [-1.93, 1.11, 11.12], [-3.86, 2.23, 11.9], [-3.86, -0.0, 12.69], [-3.86, 2.23, 14.26], [-3.86, -0.0, 15.05], [-1.93, 1.11, 15.84], [-3.86, -0.0, 17.42], [-1.93, 1.11, 18.2], [-3.86, 2.23, 18.99], [-1.95, 1.12, 20.54], [-3.89, 2.27, 21.36], [-3.89, 0.12, 22.09], [-4.06, 2.42, 23.96], [-3.82, 0.19, 24.39], [-1.61, 1.24, 24.25], [-5.79, 3.34, 7.91], [-3.86, 4.46, 8.74], [-5.79, 5.57, 9.54], [-3.86, 4.46, 11.12], [-5.79, 5.57, 11.9], [-5.79, 3.34, 12.69], [-5.79, 5.57, 14.26], [-5.79, 3.34, 15.05], [-3.86, 4.46, 15.84], [-5.79, 3.34, 17.42], [-3.86, 4.46, 18.2], [-5.79, 5.57, 18.99], [-3.9, 4.48, 20.57], [-5.81, 5.6, 21.41], [-5.88, 3.36, 22.2], [-5.5, 5.56, 23.79], [-5.92, 3.53, 24.55], [-5.12, 3.14, 26.58], [-11.58, 6.68, 7.91], [-9.65, 1.11, 8.74], [-11.58, 2.23, 9.54], [-9.65, 1.11, 11.12], [-11.58, 2.23, 11.9], [0.0, 0.0, 12.69], [0.0, 2.23, 14.26], [0.0, 0.0, 15.05], [-9.65, 1.11, 15.84], [0.0, 0.0, 17.42], [-9.65, 1.11, 18.2], [0.0, 2.23, 18.99], [-9.64, 1.09, 20.53], [-11.54, 2.23, 21.53], [-0.04, 6.61, 22.0], [-10.25, 1.4, 23.88], [-11.52, 6.22, 24.21], [-9.68, 2.8, 26.62], [-1.93, 3.34, 7.91], [-11.58, 4.46, 8.74], [-1.92, 5.57, 9.54], [-0.0, 4.46, 11.12], [-1.93, 5.57, 11.9], [-1.93, 3.34, 12.69], [-1.93, 5.57, 14.26], [-1.93, 3.34, 15.05], [-0.0, 4.46, 15.84], [-1.93, 3.34, 17.42], [0.0, 4.46, 18.2], [-1.93, 5.57, 18.99], [-0.01, 4.42, 20.54], [-1.96, 5.57, 21.35], [-2.03, 3.32, 22.11], [-2.15, 5.5, 23.75], [-2.04, 3.44, 24.45], [-11.57, 3.95, 23.81], [-7.21, 0.3, 52.2], [-4.65, 3.11, 52.16], [-7.21, 4.16, 52.57], [-9.77, 3.11, 52.16], [-7.21, 2.72, 50.25], [-5.74, 5.19, 50.23], [-2.81, 1.82, 50.15], [-3.3, 4.37, 50.16], [-5.24, 1.0, 50.3], [-1.41, 6.02, 50.31], [-0.01, 1.82, 50.15], [-8.67, 5.19, 50.22], [-9.18, 1.01, 50.29], [-11.11, 4.36, 50.16], [-7.21, 0.49, 48.1], [-3.84, 6.28, 48.08], [-4.79, 2.96, 48.07], [-7.21, 4.37, 48.08], [-1.42, 3.81, 48.06], [-9.63, 2.96, 48.07], [-10.57, 6.28, 48.08], [-1.42, 0.98, 48.09], [-7.2, 2.69, 45.92], [-5.77, 5.19, 45.93], [-2.85, 1.85, 45.92], [-3.35, 4.36, 45.93], [-5.27, 1.01, 45.93], [-1.41, 6.04, 45.92], [-11.56, 1.84, 45.93], [-8.64, 5.19, 45.92], [-9.14, 1.01, 45.93], [-11.07, 4.36, 45.93], [-7.2, 0.47, 43.77], [-3.85, 6.3, 43.77], [-4.77, 2.96, 43.76], [-7.21, 4.35, 43.77], [-1.41, 3.81, 43.77], [-9.64, 2.95, 43.77], [-10.56, 6.3, 43.76], [-1.42, 1.01, 43.77], [-7.2, 2.69, 41.61], [-5.77, 5.19, 41.61], [-2.85, 1.85, 41.6], [-3.35, 4.36, 41.61], [-5.27, 1.01, 41.61], [-1.41, 6.04, 41.61], [-11.56, 1.84, 41.61], [-8.64, 5.19, 41.6], [-9.14, 1.01, 41.61], [-11.07, 4.36, 41.61], [-7.2, 0.47, 39.45], [-3.85, 6.3, 39.45], [-4.77, 2.96, 39.45], [-7.21, 4.35, 39.45], [-1.41, 3.81, 39.45], [-9.64, 2.95, 39.45], [-10.56, 6.3, 39.45], [-1.42, 1.01, 39.45], [-7.2, 2.69, 37.29], [-5.77, 5.19, 37.29], [-2.85, 1.85, 37.29], [-3.35, 4.36, 37.29], [-5.27, 1.01, 37.29], [-1.41, 6.04, 37.29], [-11.56, 1.84, 37.29], [-8.64, 5.19, 37.29], [-9.14, 1.01, 37.29], [-11.07, 4.36, 37.29], [-7.2, 0.47, 35.13], [-3.85, 6.3, 35.13], [-4.77, 2.96, 35.13], [-7.21, 4.35, 35.13], [-1.41, 3.81, 35.13], [-9.64, 2.95, 35.13], [-10.56, 6.3, 35.13], [-1.42, 1.01, 35.13], [-7.2, 2.69, 32.97], [-5.77, 5.19, 32.97], [-2.85, 1.85, 32.97], [-3.35, 4.36, 32.97], [-5.27, 1.01, 32.97], [-1.41, 6.04, 32.97], [-11.56, 1.84, 32.97], [-8.64, 5.19, 32.97], [-9.14, 1.01, 32.97], [-11.07, 4.36, 32.97], [-7.21, 0.47, 30.82], [-3.84, 6.31, 30.8], [-4.78, 2.96, 30.8], [-7.2, 4.36, 30.82], [-1.41, 3.81, 30.79], [-9.63, 2.95, 30.81], [-10.58, 6.3, 30.8], [-1.42, 1.01, 30.86], [-7.25, 2.74, 28.67], [-5.84, 5.22, 28.63], [-2.89, 1.88, 28.63], [-3.42, 4.38, 28.65], [-5.32, 1.05, 28.66], [-1.39, 5.97, 28.68], [-11.49, 1.84, 28.69], [-8.62, 5.17, 28.61], [-9.1, 0.99, 28.74], [-11.02, 4.35, 28.64], [-3.78, 6.5, 26.49], [-1.52, 3.69, 26.53], [-10.46, 6.26, 26.17], [-1.29, 0.95, 26.82]], "relaxed_positions_A": [[-7.72, 6.68, 7.91], [-5.79, 1.11, 8.74], [-7.72, 2.23, 9.54], [-5.79, 1.11, 11.12], [-7.72, 2.23, 11.9], [-7.72, 0.0, 12.69], [-7.72, 2.23, 14.26], [-7.72, 0.0, 15.05], [-5.79, 1.11, 15.84], [-7.72, 0.0, 17.42], [-5.79, 1.11, 18.2], [-7.72, 2.23, 18.99], [-5.77, 1.17, 20.57], [-7.67, 2.22, 21.38], [-7.64, 0.03, 22.14], [-7.4, 2.19, 23.97], [-7.87, 0.01, 24.52], [-7.4, 0.57, 26.62], [-9.65, 3.34, 7.91], [-7.72, 4.46, 8.74], [-9.65, 5.57, 9.54], [-7.72, 4.46, 11.12], [-9.65, 5.57, 11.9], [-9.65, 3.34, 12.69], [-9.65, 5.57, 14.26], [-9.65, 3.34, 15.05], [-7.72, 4.46, 15.84], [-9.65, 3.34, 17.42], [-7.72, 4.46, 18.2], [-9.65, 5.57, 18.99], [-7.67, 4.47, 20.56], [-9.61, 5.54, 21.35], [-9.53, 3.26, 22.09], [-9.38, 5.37, 23.64], [-9.41, 3.31, 24.55], [-7.64, 4.54, 25.45], [-3.86, 6.68, 7.91], [-1.93, 1.11, 8.74], [-3.86, 2.23, 9.54], [-1.93, 1.11, 11.12], [-3.86, 2.23, 11.9], [-3.86, 0.0, 12.69], [-3.86, 2.23, 14.26], [-3.86, 0.0, 15.05], [-1.93, 1.11, 15.84], [-3.86, 0.0, 17.42], [-1.93, 1.11, 18.2], [-3.86, 2.23, 18.99], [-1.92, 1.11, 20.57], [-3.85, 2.28, 21.35], [-3.89, 0.11, 22.14], [-3.98, 2.43, 24.01], [-3.8, 0.19, 24.41], [-1.52, 1.21, 24.36], [-5.79, 3.34, 7.91], [-3.86, 4.46, 8.74], [-5.79, 5.57, 9.54], [-3.86, 4.46, 11.12], [-5.79, 5.57, 11.9], [-5.79, 3.34, 12.69], [-5.79, 5.57, 14.26], [-5.79, 3.34, 15.05], [-3.86, 4.46, 15.84], [-5.79, 3.34, 17.42], [-3.86, 4.46, 18.2], [-5.79, 5.57, 18.99], [-3.86, 4.5, 20.59], [-5.77, 5.63, 21.36], [-5.76, 3.45, 22.22], [-5.72, 5.76, 23.88], [-5.8, 3.61, 24.61], [-5.16, 3.08, 26.66], [-11.58, 6.68, 7.91], [-9.65, 1.11, 8.74], [-11.58, 2.23, 9.54], [-9.65, 1.11, 11.12], [-11.58, 2.23, 11.9], [0.0, 0.0, 12.69], [0.0, 2.23, 14.26], [0.0, 0.0, 15.05], [-9.65, 1.11, 15.84], [0.0, 0.0, 17.42], [-9.65, 1.11, 18.2], [0.0, 2.23, 18.99], [-9.62, 1.08, 20.55], [-11.53, 2.22, 21.43], [0.01, 6.64, 22.12], [-9.88, 1.21, 24.08], [-11.39, 6.22, 24.38], [-9.77, 2.91, 26.72], [-1.93, 3.34, 7.91], [-11.58, 4.46, 8.74], [-1.92, 5.57, 9.54], [-0.0, 4.46, 11.12], [-1.93, 5.57, 11.9], [-1.93, 3.34, 12.69], [-1.93, 5.57, 14.26], [-1.93, 3.34, 15.05], [0.0, 4.46, 15.84], [-1.93, 3.34, 17.42], [0.0, 4.46, 18.2], [-1.93, 5.57, 18.99], [0.01, 4.43, 20.58], [-1.92, 5.58, 21.38], [-1.96, 3.3, 22.14], [-2.16, 5.47, 23.79], [-1.95, 3.41, 24.5], [-11.47, 3.91, 23.98], [-7.37, 0.28, 52.26], [-4.81, 3.09, 52.22], [-7.37, 4.13, 52.63], [-9.94, 3.09, 52.23], [-7.37, 2.69, 50.32], [-5.9, 5.16, 50.29], [-2.97, 1.79, 50.21], [-3.46, 4.34, 50.23], [-5.4, 0.98, 50.36], [-1.57, 5.99, 50.38], [-0.18, 1.79, 50.21], [-8.84, 5.16, 50.28], [-9.34, 0.98, 50.36], [-11.27, 4.34, 50.22], [-7.37, 0.46, 48.16], [-4.0, 6.26, 48.14], [-4.95, 2.94, 48.14], [-7.37, 4.35, 48.14], [-1.58, 3.79, 48.12], [-9.79, 2.94, 48.13], [-10.74, 6.26, 48.14], [-1.58, 0.96, 48.16], [-7.37, 2.67, 45.99], [-5.93, 5.16, 45.99], [-3.01, 1.82, 45.99], [-3.51, 4.33, 45.99], [-5.44, 0.99, 45.99], [-1.57, 6.01, 45.99], [-11.72, 1.82, 45.99], [-8.8, 5.17, 45.99], [-9.3, 0.99, 45.99], [-11.23, 4.33, 45.99], [-7.36, 0.44, 43.83], [-4.01, 6.27, 43.83], [-4.93, 2.93, 43.83], [-7.37, 4.33, 43.83], [-1.57, 3.79, 43.83], [-9.8, 2.93, 43.83], [-10.72, 6.28, 43.83], [-1.58, 0.98, 43.83], [-7.37, 2.67, 41.67], [-5.93, 5.16, 41.67], [-3.01, 1.82, 41.67], [-3.51, 4.33, 41.67], [-5.44, 0.99, 41.67], [-1.57, 6.01, 41.67], [-11.72, 1.82, 41.67], [-8.8, 5.17, 41.67], [-9.3, 0.99, 41.67], [-11.23, 4.33, 41.67], [-7.36, 0.44, 39.51], [-4.01, 6.27, 39.51], [-4.93, 2.93, 39.51], [-7.37, 4.33, 39.51], [-1.57, 3.79, 39.51], [-9.8, 2.93, 39.51], [-10.72, 6.28, 39.51], [-1.58, 0.98, 39.51], [-7.37, 2.67, 37.35], [-5.93, 5.16, 37.35], [-3.01, 1.82, 37.35], [-3.51, 4.33, 37.35], [-5.44, 0.99, 37.35], [-1.57, 6.01, 37.35], [-11.72, 1.82, 37.35], [-8.8, 5.17, 37.35], [-9.3, 0.99, 37.35], [-11.23, 4.33, 37.35], [-7.36, 0.44, 35.19], [-4.01, 6.27, 35.19], [-4.93, 2.93, 35.19], [-7.37, 4.33, 35.19], [-1.57, 3.79, 35.19], [-9.8, 2.93, 35.19], [-10.72, 6.28, 35.19], [-1.58, 0.98, 35.19], [-7.37, 2.67, 33.03], [-5.93, 5.16, 33.03], [-3.01, 1.82, 33.03], [-3.51, 4.33, 33.03], [-5.44, 0.99, 33.03], [-1.57, 6.01, 33.03], [-11.72, 1.82, 33.03], [-8.8, 5.17, 33.03], [-9.3, 0.99, 33.03], [-11.23, 4.33, 33.03], [-7.37, 0.44, 30.88], [-4.0, 6.29, 30.88], [-4.95, 2.94, 30.87], [-7.37, 4.34, 30.86], [-1.58, 3.77, 30.87], [-9.79, 2.93, 30.88], [-10.74, 6.28, 30.88], [-1.57, 0.98, 30.94], [-7.38, 2.68, 28.8], [-5.96, 5.2, 28.73], [-3.09, 1.85, 28.77], [-3.56, 4.36, 28.73], [-5.47, 1.01, 28.71], [-1.58, 5.95, 28.79], [-11.65, 1.83, 28.8], [-8.79, 5.16, 28.72], [-9.27, 0.97, 28.72], [-11.21, 4.33, 28.71], [-3.94, 6.45, 26.49], [-1.69, 3.64, 26.62], [-10.84, 6.27, 26.51], [-1.54, 0.96, 26.96]], "largest_force_eV_per_A": 0.044}, "notes_on_the_results": {"warnings": ["In the slab of CaAgP, the elements' potentials have shifted from the bulk's by amounts that differ by 0.28 eV, and their mean places its edges.", "CaAgP's bare levels, and so the dipole, are those of its partly filled plane, and may be far from a real surface's. So may the line-up, where the crystals hardly bond.", "The joined cell has rearranged, moving an atom of Na in Na₂O by 2.3 Å, and another search could end elsewhere.", "The crystals have begun to react or mix, and the values include that. These atoms have lost at least half of their shortest bonds to their own crystal, and are bonded to the other: 3 Na of Na₂O (from O to P)."]}, "run_times": ["structure search with the learned potential PET-MAD and D3 (216 atoms): 631 s on 16 vCPUs (AMD EPYC).", "r²SCAN+rVV10 potentials and edges of a bulk crystal in our DFT code, 2 runs (3 to 9 atoms): 7 to 9 s each on 16 vCPUs (AMD EPYC).", "HSE06 band edges of a bulk crystal in our DFT code, 2 runs (3 to 9 atoms): 6 to 9 s each on 16 vCPUs (AMD EPYC, Intel Xeon).", "r²SCAN+rVV10 relaxation of a slab in our DFT code, 3 runs (108 to 216 atoms): 67 to 3,657 s each on 16 vCPUs (AMD EPYC, Intel Xeon).", "r²SCAN+rVV10 single point of a slab in our DFT code, 3 runs (108 to 216 atoms): 99 to 530 s each on 16 vCPUs (AMD EPYC, Intel Xeon)."]}